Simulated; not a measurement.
{"material": "P6₃/mmc PdTe(10-11) on P6₃mc CdSe(10-10)", "family": "metals on semiconductors and insulators", "design": {"substrate": "CdSe", "film": "PdTe", "fit": 1}, "method": "One abrupt interface between two stoichiometric slabs in vacuum, at 0 K, with the film strained to the substrate. Indices are on the axes of each space group's standard setting. Each crystal was relaxed beforehand in r²SCAN+rVV10 in VASP. The learned potential PET-MAD ranked its faces and endings, and with D3 chose the arrangement, and but for magnetic metals and some other magnets set the film's thinning and inner displacements and each slab's far face, which DFT holds as they are. r²SCAN+rVV10 in our DFT code (PAW, 480 eV, dipole correction) relaxed up to 6 Å on each side of the interface, and the same atoms of each slab alone, for up to three pairs of endings. The values are those of the pair with the highest work of separation less the cost of its two cuts, which is the potential's less what the bare slabs gain in DFT. Band edges are those of the unstrained bulk crystals in HSE06, plus any spin–orbit shift from r²SCAN in VASP, lined up by the atoms' potentials in each slab's middle, and followed to the interface along any field there.", "check_against_measurements": {"summary": "The barriers were compared with published measurements on 249 pairs, whatever face was measured and with a pair's two barriers related by its measured gap, and were 0.45 eV off for electrons and 0.53 for holes (root mean square), with the largest misses on wide gaps. Their differences between two substrates under one metal beat predicting none, though for electrons only narrowly without the gaps of over 5 eV, but those between two metals on one substrate didn't: they were 0.44 eV off against 0.38, though 70% of those measured at 0.2 eV or more had the right sign. The works were compared with those of 62 pairs, mostly from liquid drops on ceramics or glass and then raised by 28% (the median by which the solid metals' calculated surface energies exceed their liquids' measured surface tensions), and were 0.76 J/m² too high on average, most of all on nitrides, SiC and diamond, and their differences were worse than predicting none (1.04 against 0.54 J/m²). The dipole is unchecked. Where two metals' barriers were calculated to differ by 0.65 eV or more, the measured difference was typically a third of that, so a ranking of metals is the calculation's, and may not hold in real contacts. The 25 electron barriers that were calculated at 0.6 eV or less, with 1.5 eV or more for holes, were 0.5 eV too low on average. About a fifth of the library was added after this comparison: most of its magnets, ordered alloys and semimetals, every crystal of over 24 atoms, and those with Pr, Nd or a noble gas. Eleven electron barriers with those metals, seven of them Cr's, were then 0.77 eV off, or 0.43 without Cr on BN, which was 2.2 eV too low. Three more were stopped unfinished.", "properties": {"electron barrier": {"bar": "missed, with an error in a change of substrate of 0.63 eV, against a bar of 0.40 and 1.31 for predicting no change", "least_change_taken_as_resolved": "0.65 eV"}, "hole barrier": {"bar": "missed, with an error in a change of substrate of 0.80 eV, against a bar of 0.40 and 1.71 for predicting no change", "least_change_taken_as_resolved": "0.8 eV"}}, "failed": {"a barrier's change between two metals on one substrate": "an error of 0.44 eV, against a bar of 0.40 and 0.38 for predicting no change", "work of separation": "an error in a change of 1.04 J/m², against a bar of 0.45 and 0.54 for predicting no change"}}, "known_limit": "Against measurements of liquid metals on crystals with a gap, this method's works of separation did worse than predicting no change. They are those of ideal, clean faces, and can be many times the measured ones, above all on diamond, SiC and nitrides.", "warnings": ["Nothing tests how far the two crystals would react in time, or whether this interface could be grown. Other faces, endings or oxygen contents can give very different values."], "substrate": {"formula": "CdSe", "space_group": "P6_3mc", "lattice_lengths_A": [4.328, 4.328, 7.049], "face": "(10-10)", "cells_in_the_ending": 1, "outer_planes_before_relaxing": "CdSe, CdSe at 1.2 Å", "on_the_relaxed_bare_face": "each element's outermost atom lies at a depth of 0.0 Å for Se and 0.8 Å for Cd", "hse06_gap_eV": 1.46, "r2scan_rvv10_gap_without_spin_orbit_coupling_eV": 1.08, "spin_orbit_coupling_included": true, "bare_ionisation_energy_eV": 6.23, "bare_electron_affinity_eV": 4.77}, "film": {"formula": "PdTe", "space_group": "P6_3/mmc", "lattice_lengths_A": [4.17, 4.17, 5.708], "face": "(10-11)", "cells_in_the_ending": 1, "outer_planes_before_relaxing": "PdTe, Te at 0.5 Å, Pd at 1.8 Å", "on_the_relaxed_bare_face": "each element's outermost atom lies at a depth of 0.0 Å for Te and 0.4 Å for Pd", "note": "The lattice lengths are the unstrained crystal's, and the bare levels the strained film's.", "bare_work_function_eV": 5.03}, "fit": "2 cells of PdTe(10-11) on 2 of CdSe(10-10), with [1-210] along [1-210], in 61.0 Å² and 80 atoms; the film is strained by +4.3% and +3.8% in the plane and −4.9% along its normal", "values": {"electron_barrier_eV": 0.42, "hole_barrier_eV": 1.03, "work_of_separation_J_per_m2": 0.6, "shortest_distance_across_A": 2.57, "interface_dipole_eV": -0.16}, "standard_errors": {}, "definitions": {"electron_barrier_eV": "The substrate's conduction edge less the Fermi level.", "hole_barrier_eV": "The Fermi level less the substrate's valence edge.", "work_of_separation_J_per_m2": "The energy to part the interface into two relaxed slabs, with the film still strained.", "shortest_distance_across_A": "The shortest distance between an atom of the substrate and one of the film.", "interface_dipole_eV": "How far joining raises the film's levels against the substrate's, from where a common vacuum level puts them."}, "search": ["the learned potential PET-MAD, with D3's dispersion, relaxed 32 placings of 2 pairs of endings, and has a work of separation of 0.61 J/m² for this one", "CdSe ends, before relaxing and in one cell of its face, in CdSe, CdSe at 1.2 Å", "PdTe ends, before relaxing and in one cell of its face, in PdTe, Te at 0.5 Å, Pd at 1.8 Å"], "other_endings": ["in the same DFT with PdTe ending in Pd, PdTe at 1.4 Å, Te at 1.8 Å, which ranks 0.02 J/m² behind: electron barrier 0.62 eV, hole barrier 0.84 eV, dipole −0.53 eV and work of separation 0.54 J/m², with a bare work function of 4.87 eV for PdTe and Pd–Se nearest across (its joined cell's furthest atom, of Pd, moved 0.54 Å; less sure, for a rearranged bare slab)"], "bonding": "shortest distance across 2.57 Å (Pd–Se, the film's atom first); contacts within 1.17 times their covalent radii and 0.7 Å of both atoms' shortest: Pd–Se 3.3 per nm² at 2.57 Å, Te–Cd 3.3 per nm² at 2.94 Å", "structure": {"cell_A": [[4.328, 0.0, 0.0], [0.0, 14.097, 0.0], [0.0, 0.0, 44.8]], "symbols": "Cd Se Cd Se Cd Se Cd Se Cd Se Cd Se Cd Se Cd Se Cd Se Cd Se Cd Se Cd Se Cd Se Cd Se Cd Se Cd Se Cd Se Cd Se Cd Se Cd Se Cd Se Cd Se Cd Se Cd Se Pd Te Pd Te Pd Te Pd Te Pd Te Pd Te Pd Te Pd Te Pd Te Pd Te Pd Te Pd Te Pd Te Pd Te Pd Te Pd Te", "substrate_atoms": 48, "positions_from_the_learned_potential_A": [[2.17, 6.54, 7.38], [2.16, 4.15, 6.55], [0.0, 3.52, 7.9], [0.0, 0.8, 8.02], [0.0, 7.0, 10.54], [4.33, 4.35, 10.45], [2.16, 3.52, 11.73], [2.16, 0.87, 11.73], [2.16, 7.05, 14.23], [2.16, 4.39, 14.23], [0.0, 3.52, 15.48], [0.0, 0.87, 15.48], [4.33, 7.05, 17.98], [4.33, 4.39, 17.98], [2.16, 3.52, 19.22], [2.16, 0.87, 19.22], [2.16, 7.05, 21.72], [2.16, 4.39, 21.72], [4.33, 3.51, 22.95], [4.31, 0.87, 22.98], [0.26, 7.06, 25.48], [4.18, 4.44, 25.42], [2.01, 3.57, 26.69], [1.89, 0.92, 26.7], [2.17, 13.58, 7.38], [2.16, 11.2, 6.55], [0.0, 10.57, 7.9], [0.0, 7.85, 8.02], [0.0, 14.05, 10.54], [4.33, 11.4, 10.45], [2.16, 10.57, 11.73], [2.16, 7.92, 11.73], [2.16, 14.1, 14.23], [2.16, 11.44, 14.23], [0.0, 10.57, 15.48], [0.0, 7.92, 15.48], [4.33, 14.1, 17.98], [4.33, 11.44, 17.98], [2.16, 10.57, 19.22], [2.16, 7.92, 19.22], [2.16, 14.1, 21.72], [2.16, 11.44, 21.72], [0.0, 10.56, 22.95], [0.02, 7.92, 22.98], [4.07, 0.01, 25.47], [0.14, 11.48, 25.42], [2.3, 10.62, 26.69], [2.43, 7.96, 26.7], [3.21, 3.68, 36.93], [1.04, 8.15, 38.16], [3.19, 6.37, 37.84], [1.04, 4.66, 38.25], [3.26, 8.68, 36.3], [3.22, 5.98, 35.18], [1.04, 4.18, 35.06], [1.09, 9.12, 34.73], [1.06, 6.56, 33.51], [1.28, 4.04, 32.33], [0.86, 9.16, 32.06], [3.17, 7.25, 31.81], [3.55, 4.69, 30.63], [0.53, 9.22, 29.43], [2.73, 7.56, 29.2], [1.41, 5.21, 29.05], [1.05, 10.73, 36.93], [3.21, 1.1, 38.16], [1.03, 13.42, 37.84], [3.2, 11.71, 38.25], [1.1, 1.63, 36.3], [1.05, 13.02, 35.18], [3.2, 11.23, 35.06], [3.26, 2.07, 34.73], [3.23, 13.6, 33.51], [3.02, 11.09, 32.33], [3.44, 2.11, 32.05], [1.14, 0.2, 31.8], [0.75, 11.74, 30.63], [3.77, 2.17, 29.43], [1.58, 0.51, 29.2], [2.89, 12.25, 29.04]], "relaxed_positions_A": [[2.17, 6.54, 7.38], [2.16, 4.15, 6.55], [0.0, 3.52, 7.9], [0.0, 0.8, 8.02], [0.0, 7.0, 10.54], [4.33, 4.35, 10.45], [2.16, 3.52, 11.73], [2.16, 0.87, 11.73], [2.16, 7.05, 14.23], [2.16, 4.39, 14.23], [0.0, 3.52, 15.48], [0.0, 0.87, 15.48], [4.33, 7.05, 17.98], [4.33, 4.39, 17.98], [2.16, 3.52, 19.22], [2.16, 0.87, 19.22], [2.16, 7.05, 21.72], [2.16, 4.39, 21.72], [4.33, 3.51, 22.95], [4.31, 0.86, 22.98], [0.27, 7.04, 25.48], [4.18, 4.42, 25.42], [2.02, 3.56, 26.71], [1.87, 0.9, 26.71], [2.17, 13.58, 7.38], [2.16, 11.2, 6.55], [0.0, 10.57, 7.9], [0.0, 7.85, 8.02], [0.0, 14.05, 10.54], [4.33, 11.4, 10.45], [2.16, 10.57, 11.73], [2.16, 7.92, 11.73], [2.16, 14.1, 14.23], [2.16, 11.44, 14.23], [0.0, 10.57, 15.48], [0.0, 7.92, 15.48], [4.33, 14.1, 17.98], [4.33, 11.44, 17.98], [2.16, 10.57, 19.22], [2.16, 7.92, 19.22], [2.16, 14.1, 21.72], [2.16, 11.44, 21.72], [0.0, 10.55, 22.95], [0.02, 7.91, 22.98], [4.05, -0.0, 25.48], [0.13, 11.47, 25.42], [2.3, 10.61, 26.71], [2.44, 7.95, 26.71], [3.21, 3.76, 36.92], [1.04, 8.23, 38.15], [3.19, 6.45, 37.83], [1.04, 4.74, 38.24], [3.26, 8.76, 36.29], [3.22, 6.06, 35.17], [1.04, 4.26, 35.05], [1.09, 9.2, 34.72], [1.06, 6.64, 33.51], [1.27, 4.07, 32.34], [0.85, 9.19, 32.06], [3.17, 7.22, 31.84], [3.52, 4.68, 30.64], [0.51, 9.24, 29.42], [2.69, 7.58, 29.24], [1.39, 5.23, 29.05], [1.05, 10.81, 36.92], [3.21, 1.18, 38.15], [1.03, 13.5, 37.83], [3.2, 11.79, 38.24], [1.09, 1.71, 36.29], [1.05, 13.1, 35.17], [3.2, 11.31, 35.05], [3.26, 2.15, 34.72], [3.23, 13.68, 33.51], [3.03, 11.12, 32.34], [3.46, 2.15, 32.06], [1.12, 0.17, 31.84], [0.78, 11.72, 30.64], [3.8, 2.19, 29.42], [1.62, 0.53, 29.24], [2.92, 12.28, 29.05]], "largest_force_eV_per_A": 0.019}, "run_times": ["structure search with the learned potential PET-MAD and D3 (80 atoms): 162 s on 16 vCPUs (AMD EPYC).", "r²SCAN+rVV10 potentials and edges of a bulk crystal in our DFT code (4 atoms): 6 s on 16 vCPUs (AMD EPYC).", "HSE06 band edges of a bulk crystal in our DFT code (4 atoms): 26 s on 16 vCPUs (Intel Xeon).", "r²SCAN+rVV10 relaxation of a slab in our DFT code, 5 runs (32 to 80 atoms): 40 to 271 s each on 16 vCPUs (AMD EPYC).", "r²SCAN+rVV10 single point of a slab in our DFT code, 5 runs (32 to 80 atoms): 23 to 257 s each on 16 vCPUs (AMD EPYC, Intel Xeon)."]}